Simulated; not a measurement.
{"property": "structure and energy of a dislocation's core", "host": "GaP", "host_structure": "zinc-blende", "dislocation": "perfect screw dislocation", "burgers_vector": "1/2⟨110⟩, 3.86 Å long", "line": "⟨110⟩", "form": "shuffle set, in the middle of a six-membered ring (rings as seen along the line)", "series": "The perfect screw dislocation by host and by form, and the dislocations of GaP.", "cell": "A periodic cell of 288 atoms, 7.7 Å long along the line, has two straight dislocations of opposite sign. Each lies 19 Å from the nearest other, and the cell was strained to cancel its mean stress, except along the line. They were begun undissociated, and the cell is too small for widely split partials.", "method": "Plane-wave PAW DFT, at 0 K, with no vibrations or spin–orbit coupling. Every run has a cutoff of 330 eV (the middle of its fade, and below the program's default for many elements) and Gaussian smearing of 0.01 eV. r²SCAN relaxed the structures, at its own lattice. The values in HSE06 and a dielectric-dependent r²SCAN hybrid (10.7% exact exchange, which is 1/ε∞ in r²SCAN) are single points on those. Each supercell's energy follows the DFT code's search for lower electronic states, magnetic ones included. Forces are under 0.005 eV/Å on a 1×1×2 k-mesh that is shifted by a quarter step. The final energies and bands are on Γ-centred meshes, of 1×1×6 in r²SCAN, and 1×1×4 in HSE06 and the dielectric-dependent r²SCAN hybrid.", "search": "Classical potentials, fitted to other crystals of this sort or to this one, relaxed 7580 starts from elasticity, some after heating. DFT relaxed 2 of their low or well-known forms. It also relaxed 3 from further searches in this crystal or its relatives, by DFT or with a potential's help. The learned potential PET-MAD then relaxed 320 random leaps from the lowest, and DFT relaxed 2 of its other forms. Only neutral, stoichiometric cells of this period were tried.", "definition": "Energies are for each Å of one dislocation, as the mean of the two. The excess is over the same atoms in the perfect crystal, and depends on this cell. The core's energy is that less the array's anisotropic elastic energy, such that a lone dipole of width d along x has 2 E_core + 2 K ln(d/b). So it depends on the choice of b as the core's radius. The excess volume is the cell's over the crystal's for the same atoms, at the crystal's length along the line. Forms are compared by the core's energy, with r²SCAN's elastic energies in every method.", "known_errors": "This kind of calculation missed its check against measurements. Only 4 of 11 HSE06 level depths were within a factor of 1.5 (median error 61%), and those of partials in CdTe, ZnSe and GaN, which charge each other in these cells, were 680–850% too deep. r²SCAN matched 9 of 11 imaged forms, no better than guessing, missing AlN's edge and GaN's mixed core. Two spacings in CdTe were 1% and 11% too wide. Energies and bond lengths are unchecked. For the lowest forms of 12 partials and Lomer dislocations, a cell with 1.8 times the atoms changed the core's energy by 0.005 eV/Å (2%) on average, and the array's HSE06 gap by 0.05 eV (5%). Split and metallic cores can change several times as much. In 19 random cases, twice as many leaps from another seed found a lower form twice, by up to 0.015 eV/Å (4%), and once missed the first search's, by 0.07 eV/Å (12%). In 58 tests of r²SCAN, PBEsol and RPBE on small cells, these settings gave forces within 0.5% of those at 600 eV with the default cores.", "doubts": ["Some of these results are doubtful; see the notes after them."], "excess_energy_eV_per_ang": {"r²SCAN": 0.955, "HSE06": 0.947, "dielectric-dependent r²SCAN hybrid": 0.987}, "in_r²SCAN": {"core_energy_eV_per_ang": 0.52, "elastic_energy_eV_per_ang": 0.435, "prefactor_K_eV_per_ang": 0.403, "excess_volume_ang3_per_ang": 1.1, "crystal": {"lattice_ang": {"a": 5.452}, "stiffness_GPa": {"C11": 142, "C12": 61, "C44": 73}}}, "forms": {"energy_over_r²SCAN's_lowest_form_eV_per_ang": {"a bonding from a further search, split or spread over 8 Å": {"r²SCAN": 0.0, "HSE06": 0.0, "dielectric-dependent r²SCAN hybrid": 0.0}}}, "Kohn_Sham_levels": {"about": "In eV above the perfect crystal's valence edge, as the potential at the atoms farthest from the cores places it, and at the mesh's k-points. Each lowest_empty_level includes any fall that r²SCAN finds on a mesh with 3×3 points across the line, which catches valleys away from Γ. They include the shifts from the array's strain. Where has_gap is false, bands overlap or are partly filled. bands has up to four filled and four empty ones that reach into the gap (in a magnetic cell each is one spin's), each as its lowest and highest level, its filling, and at its end nearest mid-gap its shares within 2.3 bonds of each core (where an even spread gives 0.12).", "r²SCAN": {"crystal's_gap": 1.85, "highest_filled_level": 0.19, "lowest_empty_level": 1.26, "has_gap": true}, "HSE06": {"crystal's_gap": 2.23, "highest_filled_level": 0.2, "lowest_empty_level": 1.72, "has_gap": true, "bands": [[-0.37, 0.07, 1.0, 0.12, 0.12], [-0.24, 0.11, 1.0, 0.15, 0.15], [-0.24, 0.2, 1.0, 0.13, 0.13], [1.72, 2.41, 0.0, 0.4, 0.36], [1.76, 2.41, 0.0, 0.36, 0.41], [1.79, 2.42, 0.0, 0.49, 0.18], [1.8, 2.42, 0.0, 0.21, 0.5]]}, "dielectric-dependent r²SCAN hybrid": {"crystal's_gap": 2.35, "highest_filled_level": 0.2, "lowest_empty_level": 1.79, "has_gap": true}}, "structure_in_r²SCAN": {"about": "z is along the line, and y normal to {111}. The atoms nearest to a core are given as element, x, y and z in Å from its middle, and Löwdin charge in e (less the cell's mean). Atoms count as bonded within 1.2 times the crystal's bond, and like ones that share no unlike neighbour within 1.22 times their covalent radii's sum and 1.4 bonds (1.5 if both lack a neighbour).", "cell_ang": [[20.36, -18.87, 1.93], [19.85, 18.87, -1.93], [0.0, 0.0, 7.71]], "one of the two cores": {"period_ang": 3.86, "in_7.71_ang_of_line": {"rings_of_3_4_5_or_7_atoms": {}, "atoms_without_their_four_usual_neighbours": {}}, "shortest_and_longest_bonds_ang": {"Ga–P": [2.28, 2.6]}, "least_and_greatest_bond_angle_deg": [90, 131], "least_and_greatest_Voronoi_volume_percent_over_the_crystal's": [-2.4, 1.5], "atoms": ["Ga 1.42 -0.96 1.55 0.15", "Ga 1.42 -0.96 5.41 0.15", "P -0.71 -1.68 0.59 -0.13", "P -0.71 -1.68 4.45 -0.13", "P 1.35 1.30 2.53 -0.14", "P 1.35 1.30 6.38 -0.14", "Ga -1.96 -0.86 6.17 0.13", "Ga -1.96 -0.86 2.32 0.13", "Ga 0.16 2.19 4.65 0.13", "Ga 0.16 2.19 0.79 0.13", "P -2.02 1.44 5.40 -0.16", "P -2.02 1.44 1.54 -0.16", "P 2.59 -1.78 3.47 -0.10", "P 2.59 -1.78 7.33 -0.10", "Ga -3.18 2.25 7.32 0.11", "Ga -3.18 2.25 3.47 0.11", "Ga -0.72 -4.05 0.82 0.11", "Ga -0.72 -4.05 4.67 0.11", "Ga 3.55 2.13 2.31 0.11", "Ga 3.56 2.13 6.17 0.11"]}}, "notes_on_the_results": {"doubts": ["The lowest form here is split into two 30° partials, side by side. "]}, "run_times": ["r²SCAN relaxations of a clean dipole's atoms and cell, in the DFT code, 4 runs (288 atoms): 580 to 2,186 s each on 16 vCPUs (AMD EPYC, Intel Xeon).", "r²SCAN band edges of a clean dipole, in the DFT code, 2 runs (288 atoms): 76 to 118 s each on 16 vCPUs (AMD EPYC).", "r²SCAN band edges of a clean dipole, in the DFT code (288 atoms): 34 s on one H200.", "r²SCAN single point of a clean dipole, with a search for lower electronic states, in the DFT code (288 atoms): 25 s on one H200.", "HSE06 single point of a clean dipole, with a search for lower electronic states, in the DFT code (288 atoms): 48 s on one H100.", "dielectric-dependent r²SCAN hybrid single point of a clean dipole, with a search for lower electronic states, in the DFT code (288 atoms): 57 s on one H200.", "a search for other forms of the cores, with the learned potential PET-MAD, 2 runs (288 atoms): 483 to 647 s each on 16 vCPUs (AMD EPYC, Intel Xeon).", "r²SCAN single point of the perfect supercell, with a search for lower electronic states, in the DFT code (288 atoms): 22 s on one H200.", "HSE06 single point of the perfect supercell, with a search for lower electronic states, in the DFT code (288 atoms): 38 s on one H100.", "dielectric-dependent r²SCAN hybrid single point of the perfect supercell, with a search for lower electronic states, in the DFT code (288 atoms): 58 s on one H200.", "r²SCAN relaxations of a clean dipole's atoms and cell, in the DFT code (288 atoms): 38 s on one H100."]}